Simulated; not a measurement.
{"material": "amorphous Si₆₄Mg₃₆ oxide", "family": "silicate, aluminate and oxynitride glasses", "design": {"Al": 0, "Mg": 36, "Sr": 0, "La": 0, "Y": 0, "Sc": 0, "Ta": 0, "Ti": 0, "nitrogen": 0}, "nominal_atomic_percent": {"Si": 24.24, "Mg": 13.64, "O": 62.12}, "method": "One small cell of this glass, which a learned potential quenched from the melt. r²SCAN in the DFT code relaxed the atoms without spin, in a cell whose volume the potential had set, and HSE06 was run on the result. A gap lies between a cell's highest filled and lowest empty levels at Γ, so tail and defect states count. The formation energy is from the elements' crystals and O₂ and N₂ molecules, with no correction. The quench is many orders of magnitude faster than any real melt's, and the glass has no hydrogen or pores, so a deposited film may be denser or lighter. This composition may crystallise or unmix when it is really melted.", "check_against_measurements": "None of these values has been checked against measurements.", "atoms_in_the_cell": {"Mg": 11, "O": 49, "Si": 19}, "shows_crystalline_order": false, "formation_energy_ev_per_atom": -2.907, "r2scan_gap_ev": 4.214, "hse06_gap_ev": 5.323, "relaxation": {"converged": true, "steps": 6, "energy_change_ev": -0.071, "largest_force_left_ev_per_angstrom": 0.023}, "structure_from_the_learned_potential": {"cubic_cell_side_angstrom": 10.224, "positions_angstrom": {"Mg": [[2.51, 3.087, 4.426], [9.368, 0.736, 8.575], [6.783, 10.141, 5.67], [0.235, 5.861, 7.438], [1.234, 0.561, 5.606], [5.557, 1.587, 3.592], [1.132, 5.258, 2.352], [1.929, 2.147, 7.888], [4.119, 0.74, 6.631], [7.018, 3.069, 0.298], [4.155, 3.702, 1.947]], "O": [[4.581, 7.327, 3.857], [1.912, 8.775, 9.942], [8.787, 9.222, 8.106], [7.887, 2.867, 6.959], [9.018, 7.105, 6.461], [8.128, 4.518, 10.122], [0.585, 4.968, 9.511], [8.605, 4.037, 3.258], [5.884, 1.801, 5.566], [2.42, 4.29, 1.103], [5.274, 8.79, 1.802], [2.71, 6.752, 5.496], [5.673, 9.796, 7.195], [9.157, 7.223, 3.726], [10.218, 4.185, 6.604], [2.228, 0.663, 1.268], [6.144, 3.295, 2.6], [6.314, 9.257, 9.776], [3.215, 9.533, 3.247], [2.754, 9.488, 6.3], [1.7, 7.449, 7.667], [8.327, 1.607, 10.041], [0.876, 3.679, 3.441], [3.9, 1.597, 8.395], [2.805, 6.319, 9.71], [1.045, 0.964, 9.19], [6.749, 7.494, 7.941], [9.564, 6.063, 1.423], [5.089, 3.301, 10.187], [6.619, 4.27, 5.076], [3.703, 1.966, 3.001], [4.187, 8.149, 8.589], [5.406, 3.622, 7.495], [1.337, 1.073, 3.757], [2.622, 1.998, 6.036], [2.907, 3.893, 8.701], [0.019, 1.574, 7.024], [9.972, 9.942, 0.804], [9.401, 1.853, 2.228], [9.142, 6.66, 8.906], [2.111, 6.727, 2.938], [7.744, 7.861, 1.393], [9.277, 2.23, 4.846], [8.373, 9.345, 5.131], [3.616, 4.738, 3.816], [5.604, 9.882, 4.125], [0.641, 8.508, 5.382], [7.42, 0.159, 1.725], [7.059, 5.862, 2.844]], "Si": [[4.678, 8.843, 3.314], [8.815, 0.831, 1.151], [8.361, 7.728, 7.891], [9.726, 2.864, 3.431], [2.694, 7.748, 9.001], [9.432, 2.824, 6.365], [8.352, 6.752, 2.395], [2.579, 0.74, 2.827], [4.425, 3.065, 8.725], [9.288, 8.084, 5.113], [6.421, 3.168, 6.289], [2.212, 4.843, 9.855], [1.272, 10.201, 0.188], [5.709, 8.71, 8.364], [7.043, 4.357, 3.483], [9.314, 5.507, 10.08], [2.046, 8.072, 6.136], [3.256, 6.338, 3.967], [6.684, 9.052, 1.099]]}}, "structure_relaxed_by_dft": {"cubic_cell_side_angstrom": 10.224, "positions_angstrom": {"Mg": [[2.516, 3.098, 4.427], [9.391, 0.731, 8.574], [6.756, 10.117, 5.657], [0.225, 5.863, 7.429], [1.227, 0.554, 5.578], [5.509, 1.617, 3.644], [1.146, 5.268, 2.353], [1.931, 2.149, 7.861], [4.099, 0.723, 6.637], [7.022, 3.065, 0.252], [4.148, 3.693, 1.95]], "O": [[4.562, 7.346, 3.888], [1.926, 8.8, 9.929], [8.832, 9.206, 8.134], [7.898, 2.891, 6.968], [9.018, 7.087, 6.474], [8.119, 4.519, 10.084], [0.584, 4.945, 9.521], [8.601, 4.085, 3.277], [5.887, 1.815, 5.597], [2.426, 4.3, 1.112], [5.305, 8.753, 1.823], [2.678, 6.714, 5.484], [5.67, 9.792, 7.212], [9.13, 7.2, 3.733], [0.03, 4.177, 6.608], [2.268, 0.712, 1.227], [6.139, 3.296, 2.631], [6.33, 9.254, 9.781], [3.207, 9.528, 3.2], [2.744, 9.473, 6.273], [1.701, 7.437, 7.662], [8.322, 1.589, 10.038], [0.875, 3.695, 3.441], [3.897, 1.612, 8.385], [2.791, 6.33, 9.739], [1.058, 0.981, 9.172], [6.767, 7.5, 7.949], [9.566, 6.023, 1.432], [5.082, 3.309, 10.191], [6.613, 4.282, 5.087], [3.675, 1.976, 3.015], [4.192, 8.148, 8.595], [5.424, 3.627, 7.522], [1.321, 1.046, 3.729], [2.611, 1.981, 6.018], [2.907, 3.9, 8.703], [0.009, 1.57, 7.014], [10.008, 9.984, 0.809], [9.346, 1.903, 2.22], [9.163, 6.656, 8.914], [2.125, 6.74, 2.92], [7.76, 7.816, 1.361], [9.281, 2.257, 4.849], [8.37, 9.331, 5.145], [3.621, 4.743, 3.806], [5.564, 9.911, 4.133], [0.636, 8.48, 5.371], [7.463, 0.111, 1.733], [7.023, 5.864, 2.838]], "Si": [[4.666, 8.848, 3.313], [8.824, 0.833, 1.152], [8.377, 7.731, 7.908], [9.713, 2.898, 3.434], [2.689, 7.749, 8.997], [9.441, 2.832, 6.371], [8.345, 6.723, 2.396], [2.57, 0.739, 2.807], [4.422, 3.071, 8.73], [9.283, 8.068, 5.121], [6.428, 3.185, 6.305], [2.216, 4.837, 9.864], [1.297, 0.003, 0.171], [5.714, 8.701, 8.374], [7.032, 4.366, 3.501], [9.315, 5.498, 10.08], [2.047, 8.054, 6.121], [3.252, 6.337, 3.954], [6.703, 9.025, 1.104]]}}, "run_times": ["a learned potential's quench at 7 K/ps in LAMMPS, 4 melts to a run, 4 runs (399 to 401 atoms): 3,421 to 4,757 s each on 4 vCPUs (AMD EPYC).", "a learned potential's quench of 6 small cells in LAMMPS (79 atoms): 209 s on 4 vCPUs (Intel Xeon).", "r²SCAN relaxation, 6 runs (79 to 82 atoms): 19 to 27 s each on 16 vCPUs (AMD EPYC).", "r²SCAN single point, 6 runs (79 to 82 atoms): 5 to 21 s each on 16 vCPUs (AMD EPYC, Intel Xeon).", "HSE06 single point, 6 runs (79 to 82 atoms): 12 to 26 s each on 16 vCPUs (AMD EPYC)."]}